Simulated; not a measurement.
{"formula": "Hf3O", "space_group": "R32", "property": "plasma frequency and Fermi velocity", "method": {"name": "r²SCAN", "program": "The DFT code and BoltzTraP2 26.3.1", "known_error": "In our tests on 28 metals, its plasma frequencies missed the measured ones by 13% in the median and were mostly too high, most of all in the magnets Fe and FeSn, at 1.7 and 2.6 times the measured."}, "notes": ["BoltzTraP2 interpolated the bands from 1572 irreducible k-points. The sums over the Fermi surface are at 300 K, without spin–orbit coupling. The plasma frequency is Drude's, unscreened. All electrons are taken to have one mean free path λ, which isn't calculated. Correlations that make electrons heavier are left out."], "structure": {"cell": {"a": 5.57, "c": 30.594}, "sites": [["Hf", "9d", 0.3365, 0, 0], ["Hf", "9e", 0.3382, 0, 0.5], ["Hf", "18f", 0.0008, 0.6631, 0.0835], ["O", "6c", 0, 0, 0.2084], ["O", "6c", 0, 0, 0.3749]], "relaxed_in": "r²SCAN", "starting_structure": "a guess, made by putting other elements into another crystal's structure, and relaxing or resizing it with learned potentials"}, "values": {"plasma_frequency_eV": 1.75, "rms_fermi_velocity_1e5_m_per_s": 2.67, "resistivity_times_mean_free_path_1e-16_ohm_m2": 45.9, "lowest_plasma_frequency_eV": 1.48, "highest_plasma_frequency_eV": 2.19, "resistivity_times_mean_free_path_along_best_axis_1e-16_ohm_m2": 29.3, "resistivity_times_mean_free_path_along_worst_axis_1e-16_ohm_m2": 64.1}, "ground_state": {"method": "r²SCAN", "program": "dft", "energy_above_hull_meV_per_atom": 8, "magnetic_order": "none"}, "notes_on_the_results": {"notes": ["The plasma frequency is 1.48 eV in the ab plane and 2.19 along c, with a root mean square of 1.75. On their own k-mesh, these sums have 0.28 states per eV and atom at the Fermi level.", "The resistivity times λ is 64.1 × 10⁻¹⁶ Ω m² in the ab plane and 29.3 along c, with a harmonic mean of 45.9."]}, "run_times": {"this_property": ["r²SCAN single point with band energies, 9 runs (16 atoms, 196 k-points): from 35 s (bands at 42 k-points) to 12 min (bands at 1,572 k-points) on 16 vCPUs (Intel Xeon), summing to 27 min.", "BoltzTraP2, band interpolation and Boltzmann transport, 5 runs (16 atoms, 8 bands): from 3 s (98 irreducible k-points) to 23 s (1,572 irreducible k-points) on 4 vCPUs (AMD EPYC), summing to 40 s.", "Together these used 7.3 vCPU-hours."]}}